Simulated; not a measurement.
{"formula": "RaCa6O(PO4)4", "space_group": "R-3m", "property": "effective masses", "method": {"name": "r²SCAN without spin–orbit coupling or phonons, as the bare bands' conductivity masses, averaged over each edge's carriers at 300 K", "program": "The DFT code and BoltzTraP2 26.3.1"}, "notes": ["A carrier's mass is the harmonic mean over directions.", "The distance to the next band is the least at one k-point, among the states within 0.1 eV of the edge.", "Values are capped at 50 mₑ. A heavier mass is only rough, and the interpolation's noise can make it far too light.", "Coordinates of k are in the reciprocal axes of the conventional cell.", "The remaining notes are on the crystal's structure and ground state.", "Nearly all the compounds of Ra from which the hull is built are copies of like elements' compounds, so a missing competing phase is likelier than usual.", "The gap in r²SCAN is typically 20 to 30% too narrow, by our tests."], "caution": "Some of these results are doubtful; see the notes after them.", "structure": {"cell": {"a": 7.122, "c": 25.106}, "sites": [["Ra", "3a", 0, 0, 0], ["Ca", "18h", 0.1552, 0.8448, 0.4364], ["P", "6c", 0, 0, 0.1341], ["P", "6c", 0, 0, 0.3166], ["O", "3b", 0, 0, 0.5], ["O", "6c", 0, 0, 0.1957], ["O", "6c", 0, 0, 0.3787], ["O", "18h", 0.1166, 0.8834, 0.7054], ["O", "18h", 0.1185, 0.8815, 0.1156]], "relaxed_in": "r²SCAN", "starting_structure": "a guess, made by putting other elements into another crystal's structure, with its cell estimated from like compounds, by learned potentials and a fit to DFT's volumes"}, "values": {"electron_mass_mₑ": 0.6, "electron_masses_by_direction_mₑ": {"in the ab plane": 0.61, "along c": 0.56}, "electron_density_of_states_mass_mₑ": 0.58, "effective_density_of_conduction_states_at_300_K_per_cm3": 1.1e+19, "conduction_bottom_at": "Γ", "distance_to_the_next_conduction_band_eV": 1.01, "hole_mass_mₑ": 15, "hole_masses_by_direction_mₑ": {"in the ab plane": 9.8, "along c": "over 50"}, "hole_density_of_states_mass_mₑ": 25, "effective_density_of_valence_states_at_300_K_per_cm3": 3.1e+21, "valence_top_at": "zone-boundary point k = (0, 0.5, 1)", "distance_to_the_next_valence_band_eV": 0.0}, "ground_state": {"method": "r²SCAN", "program": "dft", "energy_above_hull_meV_per_atom": 0, "magnetic_order": "none"}, "notes_on_the_results": {"notes": ["The valence band comes within 0.02 eV of its top at Γ too.", "Holes, whose edge lies at the zone-boundary point k = (0, 0.5, 1): 9.79 mₑ in the ab plane and 1100 along c, with a harmonic mean of 14.6. Their band comes within 0.02 eV of that edge at Γ, where the gap counts as direct. Their density-of-states mass, with all bands and valleys, is 25.0 mₑ. At the edge's own wavevector, the next band lies 0.20 eV lower. Among the states within 0.1 eV of the edge, that vertical distance falls to zero."], "on_the_method": {"known_error": "We have no test on bands as narrow as its holes', whose masses depend strongly on the functional, and whose real carriers often hop as small polarons, while in our tests the electrons' masses of 12 semiconductors were 8% off HSE06's."}}, "run_times": {"this_property": ["r²SCAN single point with band energies, 5 runs (28 atoms, 25 k-points): from 12 s (bands at 28 k-points) to 89 s (bands at 320 k-points) on 16 vCPUs (Intel Xeon), summing to 3.9 min.", "r²SCAN single point with band energies (28 atoms, 25 k-points, bands at 1 k-point): 26 s on 4 vCPUs (Intel Xeon).", "BoltzTraP2, band interpolation and Boltzmann transport (28 atoms, 4 bands, 200 irreducible k-points): 5 s on 4 vCPUs (AMD EPYC).", "Together these used 65 vCPU-minutes."]}}